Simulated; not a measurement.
{"subject": "Segregation of Pt to the Σ5 (310)[001] symmetric tilt boundary of Mo (bcc)", "series": ["Guests at the Σ5 (310)[001] symmetric tilt boundary of Mo (bcc), in which the guest changes", "Pt at the grain boundaries of Mo (bcc), in which the boundary changes", "Pt at the Σ5 (310)[001] symmetric tilt boundary of bcc metals, in which the host changes"], "method": "Plane-wave PAW r²SCAN, at a cutoff of 570 eV, with no spin–orbit coupling, zero-point energy or entropy. The periodic cell has 130 sites and one guest for every 0.78 nm² of the boundary, 9.3 Å from its images. Its size is fixed, and its second boundary, whose atoms are held, is 13.2 Å away. The learned potential PET-MAD proposed forms at the boundary from 19 starts. r²SCAN relaxed 6 of those forms, mostly the likeliest to be lowest. The perfect crystal, in a cell of 128 sites, was searched likewise. The starts had the guest both on sites and in holes, and an atom that it replaces goes to the perfect crystal. A guest beside a vacancy wasn't tried, and a large one may lie lower there. Relaxations ran to 0.015 eV/Å, looser than the program's default, on 5 k-points with a Gaussian smearing of 0.25 eV. Each energy is a single point on 26 k-points, at a smearing of 0.15 eV, with a search for lower electronic states, extrapolated to no smearing. In those the program solves a few k-points and interpolates to the rest, which isn't its default, and the search's trials take a coarser mesh. The other cells' meshes are about as dense. The other methods are such single points on r²SCAN's lowest structures, scaled to their own volume of Mo: PBEsol (330 eV, lengths × 0.9932) and RPBE (330 eV, lengths × 1.008). Neighbours are an element's atoms up to 1.25 times as far as its nearest. A segregation energy is a form's energy less that of the guest's lowest form in the perfect crystal, so a negative one means that the boundary binds it. Whether the guest would dissolve or precipitate isn't tested.", "known_errors": "In our tests on 14 cases in metals, twice the area moved the lowest segregation energy by 0.04 eV on average (6% of the mean size, and at most 0.20 eV), and the change in the work of separation by 0.05 eV on average (5% of the mean size, and at most 0.39 eV). Harder searches on other potentials found a form over 0.05 eV lower, in the bulk or at the boundary, in none of 40 random cases, and on the faces in 1 of 40.", "lab_check": "This sort missed its lab check, of segregation energies in metals. Differences between guests' enthalpies in one metal were off by 0.43 eV, or 139% of their measured size. The median of three of our higher-energy boundaries stood for a polycrystal. Ours is the lowest site's energy at 0 K, while a measurement is made hot, and averages over many sites.", "clean_boundary": {"method": "r²SCAN", "crystal": "bcc", "sigma": 5, "disorientation_deg": 36.87, "energy_J_m2": 1.835, "excess_volume_A": 0.24, "work_of_separation_J_m2": 4.91, "roomiest_hole_radius_A": 2.19, "roomiest_hole_radius_in_the_bulk_A": 1.76, "repeat_in_coincidence_cells": 1, "found_by": "A search of 1,734 trials on interatomic potentials, ranked by the learned PET-MAD, varied the grains' slide, the boundary's number of atoms and its repeat, at the crystal's composition. r²SCAN relaxed the lowest candidates, and this is the lowest of those that ended soundly, or the simplest that ties with it."}, "in_the_perfect_crystal": [{"form": "in place of Mo", "r²SCAN": {"site_without_the_guest": {"neighbours": "14 Mo at a mean 2.91 Å", "Voronoi_volume_A3": 15.6}, "guest_to_neighbours_A": {"Mo": [2.78, 2.78, 2.78, 2.78, 2.78, 2.78, 2.78, 2.79, 3.1, 3.1, 3.1, 3.1, 3.1, 3.1]}, "guest_Voronoi_volume_A3": 16.1, "largest_move_of_the_host_A": 0.06, "guest_Bader_charge_e": -1.36}}], "at_the_boundary": [{"form": "in place of Mo, 1.2 Å from the plane", "such_places_per_nm2": 12.74, "r²SCAN": {"site_without_the_guest": {"neighbours": "11 Mo at a mean 2.87 Å", "Voronoi_volume_A3": 16.4}, "guest_to_neighbours_A": {"Mo": [2.56, 2.68, 2.69, 2.7, 2.77, 2.82, 2.98, 3.02, 3.04, 3.05, 3.15]}, "guest_Voronoi_volume_A3": 16.7, "largest_move_of_the_host_A": 0.12, "guest_Bader_charge_e": -1.33, "segregation_energy_eV": -0.91}}, {"form": "in place of Mo, on the plane (the roomiest site)", "such_places_per_nm2": 6.37, "r²SCAN": {"site_without_the_guest": {"neighbours": "12 Mo at a mean 2.95 Å", "Voronoi_volume_A3": 17.3}, "guest_off_that_site_A": 0.31, "guest_to_neighbours_A": {"Mo": [2.62, 2.63, 2.78, 2.8, 2.8, 2.93, 2.98, 2.99, 3.08, 3.15]}, "guest_Voronoi_volume_A3": 17.6, "largest_move_of_the_host_A": 0.07, "guest_Bader_charge_e": -1.23, "segregation_energy_eV": -0.91}}, {"form": "in place of Mo, 2.1 Å from the plane", "such_places_per_nm2": 12.74, "r²SCAN": {"site_without_the_guest": {"neighbours": "13 Mo at a mean 2.90 Å", "Voronoi_volume_A3": 16.0}, "guest_to_neighbours_A": {"Mo": [2.67, 2.71, 2.72, 2.76, 2.77, 2.79, 2.92, 2.96, 3.02, 3.05, 3.05, 3.13, 3.2]}, "guest_Voronoi_volume_A3": 16.4, "largest_move_of_the_host_A": 0.14, "guest_Bader_charge_e": -1.38, "segregation_energy_eV": -0.72}}, {"form": "in place of Mo, 3.1 Å from the plane (the tightest site)", "such_places_per_nm2": 12.74, "r²SCAN": {"site_without_the_guest": {"neighbours": "13 Mo at a mean 2.88 Å", "Voronoi_volume_A3": 15.6}, "guest_to_neighbours_A": {"Mo": [2.73, 2.74, 2.76, 2.76, 2.77, 2.78, 2.79, 2.85, 3.03, 3.03, 3.08, 3.12, 3.16, 3.4]}, "guest_Voronoi_volume_A3": 16.1, "largest_move_of_the_host_A": 0.09, "guest_Bader_charge_e": -1.34, "segregation_energy_eV": -0.04}}, {"form": "near a site of Mo, whose atom it has pushed into a hole, 0.5 Å from the plane", "such_places_per_nm2": 6.37, "r²SCAN": {"site_without_the_guest": {"neighbours": "12 Mo at a mean 2.95 Å", "Voronoi_volume_A3": 17.3}, "guest_off_that_site_A": 0.98, "guest_to_neighbours_A": {"Mo": [2.49, 2.5, 2.62, 2.65, 2.71, 2.72, 2.78, 2.81, 2.85, 3.03]}, "guest_Voronoi_volume_A3": 15.1, "largest_move_of_the_host_but_for_the_pushed_atom_A": 0.74, "guest_Bader_charge_e": -1.39, "segregation_energy_eV": 0.75}}, {"form": "interstitial, on the plane", "such_places_per_nm2": 6.37, "r²SCAN": {"nearest_site_of_the_clean_cell_A": 1.93, "guest_to_neighbours_A": {"Mo": [2.44, 2.45, 2.55, 2.55, 2.61, 2.62, 2.64, 2.64, 2.93]}, "guest_Voronoi_volume_A3": 13.7, "largest_move_of_the_host_A": 0.53, "guest_Bader_charge_e": -1.5, "segregation_energy_eV": 0.83}}], "lowest_form": {"segregation_energy_eV": {"r²SCAN": -0.91, "PBEsol": -0.9, "RPBE": -0.87}, "agreement": "The methods agree on the sign. In r²SCAN, PBEsol and RPBE the boundary binds the guest. They span 0.04 eV, or 4% of the largest."}, "cohesion": {"method": "The cell is parted at the weakest cut that was found for the clean boundary (others may be as weak) by 13 Å of vacuum, with a dipole correction, and relaxed. The change in the work of separation is the guest's energy on the faces less that in its lowest form at the boundary (Rice and Wang's measure), so a positive one strengthens it and a negative one embrittles it. This is ideal brittle parting, with no plasticity, and it matters only as far as the guest gathers there. r²SCAN relaxed 3 of the potential's forms on the faces.", "lab_check": "This sort passed its lab check, of the sign of a guest's effect on cohesion in metals. Most of those measurements are loose, and the size of the change is unchecked.", "with_the_guest_in_its_lowest_form_on_or_just_under_either_face": {"form": "in place of Mo, in the outermost plane of a face", "r²SCAN": {"site_without_the_guest": {"neighbours": "7 Mo at a mean 2.79 Å"}, "guest_to_neighbours_A": {"Mo": [2.65, 2.66, 2.69, 2.7, 2.89, 3.04, 3.05, 3.1]}, "largest_move_of_the_host_A": 0.13, "guest_Bader_charge_e": -1.15, "change_in_work_function_eV": 0.14, "segregation_energy_eV": -1.76}, "change_in_work_of_separation_eV_per_guest": {"r²SCAN": -0.84, "PBEsol": -0.78, "RPBE": -0.86}, "at_this_coverage": {"r²SCAN": {"J_m2": -0.17, "percent_of_the_clean_work": -3.5}}, "agreement": "The methods agree on the sign. In r²SCAN, PBEsol and RPBE it lowers the work of separation of the boundary. They span 0.08 eV, or 9% of the largest."}, "with_the_guest_left_where_that_cut_finds_it": "the same form"}, "structure": {"about": "The lowest form at the boundary, relaxed in r²SCAN, in Å, from the guest outwards. The boundary is normal to z.", "cell": [[7.877, 4.982, 0.0], [-7.877, 4.982, 0.0], [0.0, 0.0, 26.391]], "atoms": "Pt 0.00 0.00 0.00; Mo 0.64 -0.01 2.48; Mo 1.58 1.01 -1.92; Mo -1.56 -2.02 -0.84; Mo -1.64 1.01 -1.90; Mo 1.60 -2.07 -0.91; Mo -1.31 2.13 1.31; Mo 2.98 -0.03 0.05; Mo -0.03 -1.01 -2.85; Mo -0.01 2.91 -0.86; Mo 1.86 2.06 1.27; Mo 0.28 -2.89 1.21; Mo -3.22 -0.02 0.03; Mo -2.48 0.00 2.45; Mo -0.99 -2.00 3.37; Mo -2.86 -2.96 1.23; Mo -0.03 1.98 -3.86; Mo 3.12 -1.02 -2.88; Mo -3.17 -1.02 -2.87; Mo 3.15 2.96 -0.86; Mo -0.05 -4.01 -1.86; Mo -3.17 2.96 -0.88; Mo 2.15 -1.98 3.34; Mo 0.58 3.00 3.36; Mo 3.85 0.00 2.43; Mo -0.96 1.01 4.36; Mo 2.18 1.01 4.34; Mo -4.44 2.03 1.24; Mo 1.54 -0.01 -4.86; Mo -1.61 -0.01 -4.85; Mo 4.68 0.98 -1.86; Mo 1.55 3.96 -2.87; Mo 1.54 -3.01 -3.87; Mo -1.61 -3.00 -3.85; Mo -1.60 3.97 -2.87; Mo -2.56 2.99 3.36; Mo -4.75 0.97 -1.87; Mo 3.13 1.99 -3.86; Mo -3.19 1.98 -3.87; Mo 0.60 -1.00 5.38; Mo -4.14 -2.00 3.35; Mo 0.61 -3.96 4.36; Mo -2.55 -1.00 5.37; Mo -4.12 1.01 4.36; Mo -5.62 0.01 2.44; Mo 6.17 -0.05 0.05; Mo -0.04 -2.00 -5.85; Mo -6.42 -0.02 0.05; Mo 3.75 -0.99 5.36; Mo 0.61 2.00 6.35; Mo 1.54 2.98 -5.86; Mo -0.97 3.99 5.36; Mo 4.69 -0.01 -4.85; Mo -1.61 2.98 -5.86; Mo -4.76 -0.01 -4.85; Mo -0.03 0.99 -6.86; Mo 3.12 -2.01 -5.86; Mo 5.33 1.02 4.35; Mo -3.18 -2.01 -5.86; Mo -0.97 -2.98 6.35; Mo -2.54 2.00 6.35; Mo 2.18 -2.98 6.34; Mo -0.97 0.01 7.34; Mo 7.00 0.02 2.44; Mo 3.12 0.99 -6.85; Mo -3.19 0.99 -6.85; Mo 3.76 2.00 6.35; Mo 2.18 0.01 7.34; Mo -5.70 -1.00 5.36; Mo 1.54 -1.00 -7.84; Mo -1.61 -1.00 -7.84; Mo 1.54 -4.00 -6.85; Mo -4.12 0.01 7.34; Mo 0.61 -1.99 8.35; Mo -0.04 3.99 -7.84; Mo -0.97 2.99 8.35; Mo -2.55 -1.99 8.35; Mo 5.33 0.01 7.34; Mo 2.18 2.99 8.35; Mo 4.69 -0.99 -7.84; Mo 1.53 1.98 -8.84; Mo -1.62 1.98 -8.84; Mo 7.84 -0.01 -4.85; Mo -4.76 -1.00 -7.84; Mo -0.05 -3.00 -8.84; Mo 6.27 0.99 -6.85; Mo 3.76 -1.99 8.35; Mo 0.61 1.00 9.34; Mo -2.54 1.00 9.34; Mo -0.03 0.01 -9.84; Mo 3.10 -3.01 -8.84; Mo 3.76 1.00 9.34; Mo 4.68 1.98 -8.84; Mo -0.96 -3.98 9.34; Mo 3.12 0.01 -9.84; Mo -7.27 0.01 7.34; Mo -3.18 0.01 -9.84; Mo -0.96 -0.99 10.32; Mo 2.19 -0.99 10.32; Mo -5.69 1.00 9.34; Mo 1.44 -1.99 -10.76; Mo -1.71 -1.99 -10.76; Mo 0.61 3.99 10.32; Mo -4.12 -0.99 10.32; Mo -0.14 3.00 -10.76; Mo -0.96 1.99 11.33; Mo 3.01 3.00 -10.76; Mo 5.34 -0.99 10.32; Mo 6.27 0.01 -9.84; Mo -6.33 0.01 -9.84; Mo 2.19 1.99 11.33; Mo 0.62 -3.00 11.33; Mo 4.59 -1.99 -10.76; Mo -2.53 -3.00 11.33; Mo -1.29 0.96 -11.95; Mo 1.86 0.96 -11.95; Mo -4.11 1.98 11.33; Mo 0.60 0.01 12.33; Mo -2.55 0.01 12.33; Mo 0.29 -4.03 -11.95; Mo -4.44 0.96 -11.95; Mo 3.75 0.01 12.33; Mo 5.01 0.96 -11.95; Mo -0.87 -1.99 -13.15; Mo 2.28 -1.99 -13.15; Mo 0.71 3.00 -13.15; Mo -5.70 0.01 12.33; Mo -2.44 3.00 -13.15; Mo -4.02 -1.99 -13.15; Mo 6.90 0.01 12.33"}, "run_times": ["relaxations with the learned potential PET-MAD, which propose the guest's sites, 3 runs (128 to 130 atoms): 77 to 104 s each on 16 vCPUs (AMD EPYC, Intel Xeon).", "r²SCAN relaxation, 5 runs (128 to 130 atoms): 215 to 1,170 s each on 8 vCPUs (AMD EPYC, Intel Xeon).", "r²SCAN single point, with a search for lower electronic states, in the DFT code, 3 runs (128 to 130 atoms): 343 to 772 s each on 16 vCPUs (AMD EPYC).", "PBEsol stresses of the perfect crystal, for its lattice, in the DFT code (1 atoms): 5 s on 16 vCPUs (AMD EPYC).", "PBEsol single point, with a search for lower electronic states, in the DFT code, 6 runs (128 to 130 atoms): 20 to 34 s each on one H100.", "RPBE stresses of the perfect crystal, for its lattice, in the DFT code (1 atoms): 4 s on 16 vCPUs (AMD EPYC).", "RPBE single point, with a search for lower electronic states, in the DFT code, 6 runs (128 to 130 atoms): 15 to 38 s each on one H100.", "r²SCAN relaxation, 7 runs (130 to 131 atoms): 281 to 1,178 s each on 16 vCPUs (AMD EPYC, Intel Xeon).", "r²SCAN relaxation, 6 runs (130 to 131 atoms): 15 to 31 s each on one H100.", "r²SCAN single point, with a search for lower electronic states, in the DFT code, 8 runs (130 to 131 atoms): 56 to 98 s each on one H100.", "r²SCAN relaxation (130 atoms): 22 s on one H200.", "r²SCAN single point, with a search for lower electronic states, in the DFT code (130 atoms): 85 s on one H200."]}